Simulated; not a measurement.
{"reaction": "H2O + SiH(NH2)3 → H2 + Si(OH)(NH2)3", "site": "SiH(NH2)3 stands for a hydride on nitride. The surface is silicon nitride.", "what": "Exchange. It breaks H–O and Si–H, and makes H–H and Si–O.", "about": "In area-selective deposition, unwanted growth often starts at a few sites or flaws of the surface that should stay bare. This is one first reaction at such a site, of a precursor, a fragment of one, an inhibitor, a co-reactant or a by-product. The second reactant is a small molecule that stands for one site of a surface, and its other groups only cap the bonds that would go on into the solid. It's free in the gas, so it lacks the solid's stiffness, crowding and neighbouring sites, and a cap that bends round and binds can set a value or a trend. Each molecule is taken as a monomer, though some dimerise, as many of Al's do. The entropies and rates are those of two free molecules, so they don't give a chance of sticking to a surface. The reaction was listed by rule, so the same pair may react faster in another way, and its molecules may never have been made. A complex may be held by a cap, and needn't be the lowest. Formulas show which atoms were joined at the start, and no multiple bonds.", "method": {"program": "PySCF 2.15.1, in Gaussian basis sets with density fitting. Elements beyond Kr have scalar-relativistic core potentials, and lighter ones no relativity.", "search": "The learned potential OrbMol-v2 searched each molecule's shapes, conformers and spins. It sought the path from random guesses with the bonds half made, and by drawing the free molecules together, and followed each saddle down on both sides. Isomers of one complex are taken to interconvert freely.", "structures": "The lowest few forms of each molecule and the lowest path's saddles were relaxed in ωB97X-D3(BJ), in def2-TZVP with def2-SVP on C and H. So were that path's intermediates, and the reactants' complex and the deepest one where the potential binds them by over 34 kJ/mol, in one whole spin. That functional also gave the harmonic vibrations (by finite differences), the dipoles, the Mayer bond orders and the Hirshfeld charges, whose free atoms are spherical, spin-restricted Hartree–Fock ones.", "energies": "Single points on those structures in def2-TZVPD, with no counterpoise correction. ωB97M-V is the main method, and each molecule has the spin that is lowest in it. Open shells are unrestricted, and so is a singlet saddle, pair's complex or molecule with a partly filled d shell, where ωB97X-D3(BJ) finds that lower. Those states were tested for stability only in that functional, from which the others start. The d⁰ molecules of Cr, Ru and Os were tested too, unless a doubt says otherwise, but are taken as open shells only where all four functionals prefer that by 8 kJ/mol or more, since exact exchange favours it. Other singlet molecules are restricted and untested. r²SCAN has no exact exchange, and usually puts barriers too low. Spin–orbit coupling is left out, but for the levels of free O, OH and halogen atoms, which are from separate first-order PBE0 runs in our DFT code.", "CCSD(T)": "On restricted Hartree–Fock orbitals with a frozen core, in def2-TZVPP, plus MP2's change on going to def2-QZVPP. It isn't extrapolated to a complete basis. Transition metals' outer s and p shells, and the d shells of Ga to Br and In to I, are correlated in these valence bases with no counterpoise correction, which overbinds their saddles and complexes (by up to 26 kJ/mol, or 39%, in a few tests in MP2).", "thermal_terms": "Ideal gases at 1 bar, of rigid rotors with unscaled harmonic vibrations, each in one conformer. The entropy of modes under about 100 cm⁻¹ is damped by Grimme's formula. All the methods share these terms.", "rates": "Transition-state theory from the free reactants over each saddle, with Eckart's tunnelling. That is in series with their meeting, as hard spheres 5 Å across, and with the products' parting, by detailed balance with such a meeting (or for a single product, with its falling apart at kT/h). They're forward rates, in the limit of high pressure, with any complex in a steady state. An error of 10 kJ/mol changes one eightfold at 300 °C. The shared entropies' error can be tenfold too, and isn't in the spread."}, "known_errors": ["Against measurements on small molecules, ωB97M-V missed three of our five marks. Its reaction enthalpies are off by 7 kJ/mol on average (8%) in 27 cases with no transition metal, which passed, and by 20 (24%) in 14 with one, which missed. Its 16 rates of abstraction are off threefold on average, which passed. Its 12 other rates are off twentyfold, and their changes between like cases by 106%, which missed. The worst are its only two of transition metals: Ti(NMe2)4 with NH3 is ten million times too slow, for no known reason, and Fe(CO)4 with H2, which changes spin, 20,000 times too fast. Its 20 activation energies are off by 7 kJ/mol (42%), which missed. In that order CCSD(T), which lacks that Ti case, is off by 6%, 16%, elevenfold, eightfold and 21%. Four more cases have no calculated rate. Nearly all the rates are of silanes and germanes, and none is of Mo, W, Ru, Rh or Ir, nor of an exchange between centres, a silylation, an addition to an oxo or a transfer of O.", "In 47 random cases with a rate, most of them small, a separate search from other random starts gave one over ten times higher in 1 (2%), by 300,000 times, and over ten times lower in 2.", "DFT refines only the potential's lowest saddle for a stage, unless that fails. ", "No site's model was checked against a measurement on a surface. So a small difference between two sites may be chance."], "molecules": {"H2O": {"spin": "singlet", "reacting_bonds": ["H–O 0.96 Å, order 1.00"], "dipole_D": 2.05, "symmetry_number": 2}, "SiH(NH2)3": {"spin": "singlet", "reacting_bonds": ["Si–H 1.49 Å, order 0.95"], "charges_e": ["Si +0.42"], "dipole_D": 1.11, "symmetry_number": 1}, "H2": {"spin": "singlet", "reacting_bonds": ["H–H 0.76 Å, order 1.00"], "dipole_D": 0.0, "symmetry_number": 2}, "Si(OH)(NH2)3": {"spin": "singlet", "reacting_bonds": ["Si–O 1.65 Å, order 1.21"], "charges_e": ["Si +0.48"], "dipole_D": 1.44, "symmetry_number": 1}}, "reaction_enthalpy_at_298_K_kJ_mol": {"ωB97M-V": -108.7, "PW6B95-D3(BJ)": -107.2, "PBE0-D3(BJ)": -101.2, "r²SCAN-D4": -114.1, "CCSD(T)": -108.1, "range": "12.9 kJ/mol, 12% of their mean size", "signs": "agree"}, "of_which_zero_point_kJ_mol": -12.8, "reaction_entropy_at_298_K_J_mol_K": -28.8, "ωB97M-V_reaction_free_energy_at_1_bar_kJ_mol": {"100 °C": -98.1, "200 °C": -95.8, "300 °C": -93.7, "400 °C": -92.0}, "paths": [{"whole_spin": "singlet", "tries": 336, "path": "The lowest found. A lower one may exist.", "stages": [{"saddle_between": "the reactants' complex and the products' complex, by descents in DFT", "imaginary_mode_cm-1": "984i", "enthalpy_over_the_free_reactants_at_298_K_kJ_mol": {"ωB97M-V": 115.7, "PW6B95-D3(BJ)": 117.1, "PBE0-D3(BJ)": 110.0, "r²SCAN-D4": 103.1, "CCSD(T)": 125.8, "range": "22.7 kJ/mol, 20% of their mean size", "signs": "agree"}, "of_which_zero_point_kJ_mol": 1.8, "entropy_at_298_K_J_mol_K": -160.1, "parting": ["H–O 1.11 Å, order 0.57", "Si–H 1.79 Å, order 0.52"], "forming": ["H–H 1.17 Å, order 0.36", "Si–O 1.90 Å, order 0.63"], "other_bonds_between_the_two": ["H–Si 1.91 Å, order 0.15"], "charge_on_the_first_reactants_atoms_e": 0.1, "structure_Å": "O 0.00 0.00 0.00; H 1.01 -0.28 -0.35; H -0.54 -0.79 0.16; N -0.05 -1.10 -2.73; H 0.78 -1.64 -2.91; H -0.74 -1.19 -3.46; Si 0.06 0.38 -1.86; H 1.66 -0.21 -1.33; N -1.60 0.89 -2.06; H -1.90 1.73 -1.59; H -2.34 0.21 -2.05; N 0.83 1.87 -2.17; H 1.82 1.98 -2.11; H 0.36 2.61 -2.66"}]}], "rates": {"°C": [100, 200, 300, 400], "log10_rate_constant_cm3_per_molecule_and_s": {"ωB97M-V": [-30.7, -27.2, -24.9, -23.2], "PW6B95-D3(BJ)": [-30.9, -27.3, -25.0, -23.3], "PBE0-D3(BJ)": [-29.9, -26.6, -24.3, -22.8], "r²SCAN-D4": [-28.9, -25.8, -23.7, -22.2], "CCSD(T)": [-32.1, -28.3, -25.8, -24.0], "range": [3.2, 2.5, 2.1, 1.8]}, "ωB97M-V_log10_chance_per_collision": [-21.4, -18.0, -15.7, -14.1], "ωB97M-V_limited_at_300_°C_by": "a saddle", "ωB97M-V_tunnelling_factor_at_the_highest_saddle": [2.0, 1.5, 1.3, 1.2]}, "run_times": ["search over shapes, conformers and spins, with the learned potential OrbMol-v2, 4 runs (2 to 12 atoms): 12 to 30 s each on 4 vCPUs (AMD EPYC, Intel Xeon).", "ωB97X-D3(BJ) relaxations and vibrations, and single points in four functionals, in PySCF, 2 runs (2 to 3 atoms): 8 to 18 s each on 4 vCPUs (AMD EPYC).", "ωB97X-D3(BJ) relaxations and vibrations, and single points in four functionals, in PySCF, 2 runs (11 to 12 atoms): 147 to 212 s each on 8 vCPUs (AMD EPYC).", "search for a reaction's path, with the learned potential OrbMol-v2, 2 runs (14 atoms): 409 to 825 s each on 16 vCPUs (AMD EPYC).", "ωB97X-D3(BJ) saddle search and vibrations, and single points in four functionals, in PySCF (14 atoms): 694 s on 8 vCPUs (AMD EPYC).", "CCSD(T) in a triple-zeta basis, and MP2 in that and a quadruple-zeta one, in PySCF (14 atoms): 686 s on 16 vCPUs (AMD EPYC).", "CCSD(T) in a triple-zeta basis, and MP2 in that and a quadruple-zeta one, in PySCF, 2 runs (2 to 3 atoms): 4 to 5 s each on 4 vCPUs (AMD EPYC).", "CCSD(T) in a triple-zeta basis, and MP2 in that and a quadruple-zeta one, in PySCF, 2 runs (11 to 12 atoms): 273 to 577 s each on 8 vCPUs (AMD EPYC)."]}